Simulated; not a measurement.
{"material": "amorphous Si₄₉Al₃₉Sr₁₂ oxynitride with 9% N", "family": "silicate, aluminate and oxynitride glasses", "design": {"Al": 39, "Mg": 0, "Sr": 12, "La": 0, "Y": 0, "Sc": 0, "Ta": 0, "Ti": 0, "nitrogen": 9}, "nominal_atomic_percent": {"Si": 18.76, "Al": 14.93, "Sr": 4.59, "O": 56.17, "N": 5.55}, "method": "One small cell of this glass, which a learned potential quenched from the melt. r²SCAN in the DFT code relaxed the atoms without spin, in a cell whose volume the potential had set, and HSE06 was run on the result. A gap lies between a cell's highest filled and lowest empty levels at Γ, so tail and defect states count. The formation energy is from the elements' crystals and O₂ and N₂ molecules, with no correction. The quench is many orders of magnitude faster than any real melt's, and the glass has no hydrogen or pores, so a deposited film may be denser or lighter. This composition may crystallise, unmix or lose nitrogen when it is really melted.", "check_against_measurements": "None of these values has been checked against measurements.", "atoms_in_the_cell": {"Al": 12, "N": 4, "O": 46, "Si": 15, "Sr": 4}, "shows_crystalline_order": false, "formation_energy_ev_per_atom": -2.875, "r2scan_gap_ev": 2.802, "hse06_gap_ev": 3.7, "relaxation": {"converged": true, "steps": 9, "energy_change_ev": -0.095, "largest_force_left_ev_per_angstrom": 0.027}, "structure_from_the_learned_potential": {"cubic_cell_side_angstrom": 10.338, "positions_angstrom": {"Al": [[7.723, 1.111, 0.901], [2.078, 4.323, 8.59], [4.401, 4.091, 3.899], [3.689, 9.337, 1.402], [7.333, 9.592, 8.837], [8.116, 8.616, 1.676], [5.581, 6.825, 1.817], [3.709, 1.111, 4.455], [1.149, 10.274, 8.092], [9.817, 4.274, 6.553], [9.519, 7.562, 7.9], [2.082, 8.432, 4.72]], "N": [[1.271, 6.467, 1.61], [7.579, 9.641, 3.276], [7.429, 6.877, 1.888], [1.14, 1.109, 6.637]], "O": [[4.985, 5.785, 3.307], [4.46, 3.298, 0.702], [4.413, 6.173, 5.938], [5.048, 0.031, 4.303], [8.137, 0.561, 7.969], [6.863, 4.334, 0.9], [2.244, 10.255, 4.545], [3.514, 2.108, 5.907], [5.819, 3.713, 4.84], [0.318, 8.771, 8.032], [5.612, 10.031, 8.544], [6.184, 1.505, 1.575], [0.121, 4.459, 4.778], [2.959, 2.747, 8.343], [0.685, 7.966, 3.807], [2.747, 4.425, 4.23], [9.362, 5.002, 1.066], [1.299, 3.821, 6.985], [2.176, 7.672, 6.281], [1.212, 4.358, 10.072], [7.832, 2.042, 4.338], [2.018, 9.141, 1.836], [6.016, 7.851, 4.615], [1.334, 2.17, 4.07], [1.009, 3.821, 2.249], [5.205, 8.611, 2.262], [7.87, 7.992, 8.277], [7.623, 9.723, 0.294], [8.084, 4.406, 5.784], [0.205, 1.048, 9.166], [2.9, 10.089, 8.391], [9.834, 8.631, 1.582], [3.637, 0.781, 1.327], [4.936, 5.955, 0.477], [4.393, 7.895, 7.753], [3.478, 7.798, 3.975], [9.833, 0.323, 4.515], [9.256, 3.015, 7.682], [4.177, 2.406, 3.181], [2.871, 5.762, 8.087], [8.274, 2.126, 9.973], [9.566, 6.045, 7.072], [5.695, 4.248, 8.842], [4.133, 8.648, 10.248], [9.008, 1.203, 2.128], [7.895, 4.549, 3.242]], "Si": [[7.917, 5.243, 1.716], [4.674, 1.979, 1.632], [9.103, 1.727, 8.629], [5.46, 4.48, 0.074], [4.199, 9.192, 8.754], [4.667, 6.905, 4.499], [5.983, 9.238, 3.659], [0.68, 5.041, 1.118], [1.304, 3.838, 3.869], [3.321, 6.87, 7.052], [2.211, 2.396, 6.922], [0.924, 0.875, 5.003], [8.51, 0.719, 3.611], [7.413, 3.618, 4.531], [0.888, 7.968, 2.124]], "Sr": [[9.139, 6.519, 4.386], [5.333, 2.099, 7.791], [0.978, 1.338, 1.183], [6.627, 5.931, 7.428]]}}, "structure_relaxed_by_dft": {"cubic_cell_side_angstrom": 10.338, "positions_angstrom": {"Al": [[7.73, 1.125, 0.907], [2.11, 4.317, 8.603], [4.392, 4.106, 3.887], [3.689, 9.323, 1.393], [7.315, 9.588, 8.846], [8.116, 8.614, 1.657], [5.58, 6.829, 1.791], [3.712, 1.123, 4.456], [1.127, 10.27, 8.092], [9.807, 4.268, 6.565], [9.491, 7.564, 7.9], [2.087, 8.432, 4.721]], "N": [[1.232, 6.457, 1.666], [7.577, 9.645, 3.274], [7.428, 6.867, 1.84], [1.154, 1.122, 6.646]], "O": [[4.98, 5.808, 3.308], [4.461, 3.275, 0.705], [4.414, 6.175, 5.934], [5.052, 0.035, 4.319], [8.1, 0.572, 7.987], [6.839, 4.311, 0.924], [2.249, 10.269, 4.547], [3.536, 2.132, 5.906], [5.844, 3.71, 4.762], [0.262, 8.794, 7.979], [5.586, 10.033, 8.554], [6.196, 1.5, 1.611], [0.123, 4.46, 4.79], [2.992, 2.741, 8.348], [0.681, 8.02, 3.81], [2.736, 4.444, 4.196], [9.356, 5.006, 0.99], [1.305, 3.817, 7.011], [2.173, 7.667, 6.277], [1.235, 4.351, 10.081], [7.853, 2.038, 4.347], [2.018, 9.139, 1.817], [6.024, 7.858, 4.634], [1.343, 2.188, 4.104], [0.967, 3.803, 2.248], [5.205, 8.611, 2.273], [7.841, 7.973, 8.297], [7.609, 9.738, 0.3], [8.075, 4.402, 5.774], [0.18, 1.033, 9.169], [2.861, 10.055, 8.444], [9.829, 8.638, 1.571], [3.654, 0.761, 1.327], [4.894, 5.924, 0.49], [4.377, 7.905, 7.751], [3.498, 7.822, 3.989], [9.844, 0.322, 4.517], [9.231, 3.001, 7.671], [4.166, 2.409, 3.178], [2.885, 5.766, 8.099], [8.284, 2.144, 9.988], [9.535, 6.041, 7.094], [5.692, 4.236, 8.855], [4.154, 8.615, 10.256], [9.017, 1.205, 2.136], [7.952, 4.548, 3.218]], "Si": [[7.929, 5.228, 1.682], [4.685, 1.962, 1.642], [9.083, 1.727, 8.638], [5.449, 4.465, 0.087], [4.184, 9.184, 8.769], [4.675, 6.917, 4.504], [5.989, 9.239, 3.67], [0.673, 5.039, 1.116], [1.286, 3.842, 3.857], [3.319, 6.871, 7.058], [2.232, 2.407, 6.932], [0.928, 0.888, 5.014], [8.52, 0.717, 3.61], [7.443, 3.623, 4.496], [0.877, 7.983, 2.118]], "Sr": [[9.197, 6.523, 4.35], [5.426, 2.079, 7.774], [0.98, 1.367, 1.141], [6.653, 5.907, 7.446]]}}, "run_times": ["a learned potential's quench at 7 K/ps in LAMMPS, 4 melts to a run, 4 runs (399 to 402 atoms): 2,707 to 3,146 s each on 4 vCPUs (Intel Xeon).", "a learned potential's quench of 6 small cells in LAMMPS (81 atoms): 184 s on 4 vCPUs (Intel Xeon).", "r²SCAN relaxation, 6 runs (78 to 81 atoms): 23 to 72 s each on 16 vCPUs (AMD EPYC, Intel Xeon).", "r²SCAN single point, 6 runs (78 to 81 atoms): 7 to 15 s each on 16 vCPUs (AMD EPYC, Intel Xeon).", "HSE06 single point, 6 runs (78 to 81 atoms): 20 to 43 s each on 16 vCPUs (AMD EPYC, Intel Xeon)."]}